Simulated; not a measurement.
{"title": "Diffusion of I through Ti₂AlC, as an interstitial", "series": ["I in conducting carbides, between the sites", "Light impurities in Ti₂AlC, between the sites"], "method": "Plane-wave PAW DFT in VASP 6.6.1, in a neutral periodic cell of the ideal crystal, of fixed size, with no spin–orbit coupling. The supercells have no spin, though PBEsol tested the guest's main structures for a moment. The learned potentials PET-OMat-S 1.0 and PET-MAD-S 1.6 proposed structures and shaped the optimiser's steps, and give none of the values. r²SCAN relaxed them with quicker settings: a coarse 2×2×2 k-mesh, a smearing of 0.2 eV, a cutoff of 400 eV, and softer PAW datasets, some with fewer semicore shells. Those also gave the guest's force constants, by central differences with the host held still. Its final energies are single points at 500 eV, with the recommended or harder datasets, on a 5×5×4 mesh in the coarse mesh's density (Harris's energy), extrapolated from a smearing of 0.1 eV to none. For those each structure was given any symmetry that it had within 0.1 Å, and stretched to those datasets' lattice, which was relaxed at 800 eV. r²SCAN+rVV10, PBEsol and RPBE gave single points at those structures on the coarse mesh, stretched to each one's own lattice (for r²SCAN+rVV10 only to first order, by the pressure), and take r²SCAN's correction for the mesh and its force constants. Each relaxed its own gases and elements.", "search": "Between them the potentials found 49 forms and tried 152 paths. r²SCAN's runs on those that could matter numbered 91 for single points, 7 for relaxations and 18 for searches for saddles. Each new saddle that converged was followed down to its ends. Twenty random cases were searched again, harder and from another seed but with the same potentials. They gave no path that was over 0.02 eV (1%) lower. The guest may push out a host atom that stays near, but the crystal has no other defect. In a real film, grain boundaries are often much faster than the lattice.", "definitions": "A migration barrier is the highest saddle of the lowest path found on which the guest can travel without end in those directions, over its lowest form. Directions are on the conventional cell's three axes. The diffusivity is a lone interstitial's, from harmonic transition-state theory for each hop found, summed over the crystal's network of them. It counts only the guest's own vibrations, and leaves out the host's, tunnelling, recrossing, expansion, melting and changes of phase. The theory fails where a barrier is under a few kT, and an error of 0.1 eV is 0.75 decades at 400 °C. The activation energy and D₀ are those of the tangent to ln D against 1/kT. The permeability is the interstitials' steady flux times a film's thickness, with 1 bar of each named gas on one side and no guest on the other. It assumes a dilute solution, surfaces in equilibrium with the gases, and that no compound of the guest forms, so under a reactive gas it's only a coefficient, to be scaled down to the guest's real activity. A relaxation volume is the defect's swelling of the crystal at a fixed shape: the rise in the cell's pressure times its volume, over the bulk modulus for an even scaling of the perfect crystal. A free crystal's can differ much where the crystal is anisotropic or its atoms shift under pressure, and a small one even in sign. The strain energy is roughly what the even swelling would release, and hasn't been taken off.", "known_errors": "We found no sound measurement for this sort of guest and host, so these values are unchecked. In tests, a still finer mesh moved barriers by up to 0.04 eV (3%) in eight cases, harder datasets at 600 eV by up to 0.01 eV (1%) in six, and a self-consistent density by as much in five. The fine mesh's own correction can be 0.2 eV (about 10%), so the path that the coarse one chose may not be quite the lowest. The cell's size wasn't tested. Relaxation volumes come from the coarse mesh, and were up to 12% off for five interstitials, and probably about 20% for copper's vacancy, though one doubtful test gave 50%. A hop that seemed to lie well under the highest had only one single point, which can miss its top.", "doubts": ["Some of these results are doubtful; see the notes after them."], "host": {"name": "Ti₂AlC", "structure": "layered MAX phase", "space_group": "P6_3/mmc (194)", "r²SCAN lattice constants, Å": [3.057, 3.057, 13.713], "r²SCAN bulk modulus, under a uniform stretch with no relaxation, GPa": 170, "supercell": "128 sites, about 12 Å or more from their images", "formation energy, eV per atom": {"r²SCAN": -0.82, "r²SCAN+rVV10": -0.82, "PBEsol": -0.76, "RPBE": -0.73}, "r²SCAN mean Bader charges, e": {"Ti": 1.42, "Al": -0.82, "C": -2.02}}, "traps": "In r²SCAN, the Al vacancy binds this guest by 3.85 eV. In r²SCAN, the Ti vacancy binds this guest by 3.47 eV. That vacancy isn't a plain one: when alone a host atom takes another element's site, and with the guest a host atom takes another element's site. With vacancies in equilibrium, r²SCAN has at most about 10^-5 of the guests as interstitials at 400 °C. So a measured diffusivity would be that much lower, unless the guest moves faster with vacancies, which wasn't calculated. Such traps lower the effective diffusivity, but not the steady permeation by interstitials.", "values": {"migration barrier within the (0 0 1) plane, eV": {"static": {"r²SCAN": 2.11, "r²SCAN+rVV10": 2.13, "PBEsol": 2.05, "RPBE": 1.98}, "with zero-point energies": {"r²SCAN": 2.1, "r²SCAN+rVV10": 2.12, "PBEsol": 2.04, "RPBE": 1.98}}, "migration barrier in all three dimensions, eV": {"static": {"r²SCAN": 8.2, "r²SCAN+rVV10": 8.31, "PBEsol": 8.21, "RPBE": 7.66}, "with zero-point energies": {"r²SCAN": 8.2, "r²SCAN+rVV10": 8.3, "PBEsol": 8.2, "RPBE": 7.65}}, "agreement": "r²SCAN, r²SCAN+rVV10, PBEsol and RPBE put the lowest static barrier from 1.98 to 2.13 eV, a spread of 7% of r²SCAN's value.", "diffusivity in the fastest direction": {"direction, in r²SCAN at 400 °C": "within the (0 0 1) plane", "log₁₀ D, with D in m²/s": {"100 °C": {"r²SCAN": -35.0, "r²SCAN+rVV10": -35.3, "PBEsol": -34.2, "RPBE": -33.4}, "400 °C": {"r²SCAN": -22.3, "r²SCAN+rVV10": -22.5, "PBEsol": -21.9, "RPBE": -21.4}, "800 °C": {"r²SCAN": -16.5, "r²SCAN+rVV10": -16.6, "PBEsol": -16.2, "RPBE": -15.9}}, "activation energy at 400 °C, eV": {"r²SCAN": 2.11, "r²SCAN+rVV10": 2.13, "PBEsol": 2.05, "RPBE": 1.98}, "log₁₀ D₀ at 400 °C, with D₀ in m²/s": {"r²SCAN": -6.6, "r²SCAN+rVV10": -6.6, "PBEsol": -6.6, "RPBE": -6.6}}, "diffusivity in the slowest direction": {"direction, in r²SCAN at 400 °C": "along [0 0 1]", "log₁₀ D, with D in m²/s": {"100 °C": {"r²SCAN": -117.3, "r²SCAN+rVV10": -118.4, "PBEsol": -116.7, "RPBE": -109.6}, "400 °C": {"r²SCAN": -68.1, "r²SCAN+rVV10": -68.7, "PBEsol": -67.3, "RPBE": -63.8}, "800 °C": {"r²SCAN": -45.3, "r²SCAN+rVV10": -45.7, "PBEsol": -44.5, "RPBE": -42.6}}, "activation energy at 400 °C, eV": {"r²SCAN": 8.16, "r²SCAN+rVV10": 8.25, "PBEsol": 8.19, "RPBE": 7.6}, "log₁₀ D₀ at 400 °C, with D₀ in m²/s": {"r²SCAN": -7.0, "r²SCAN+rVV10": -7.0, "PBEsol": -6.0, "RPBE": -7.0}}, "log₁₀ of the permeability in the fastest direction, in atoms m⁻¹ s⁻¹": {"under I₂": {"100 °C": {"r²SCAN": -31.2, "r²SCAN+rVV10": -27.6, "PBEsol": -24.1, "RPBE": -34.8}, "400 °C": {"r²SCAN": -9.4, "r²SCAN+rVV10": -7.5, "PBEsol": -5.5, "RPBE": -11.4}, "800 °C": {"r²SCAN": 0.7, "r²SCAN+rVV10": 1.9, "PBEsol": 3.2, "RPBE": -0.6}}, "under HI and H₂": {"100 °C": {"r²SCAN": -32.9, "r²SCAN+rVV10": -29.2, "PBEsol": -25.9, "RPBE": -36.0}, "400 °C": {"r²SCAN": -10.6, "r²SCAN+rVV10": -8.6, "PBEsol": -6.7, "RPBE": -12.3}, "800 °C": {"r²SCAN": -0.2, "r²SCAN+rVV10": 1.1, "PBEsol": 2.3, "RPBE": -1.3}}}}, "the lowest form, in r²SCAN": {"form": "The guest is on a site of Al, 0.02 Å from its centre. Sites with no atom of their own within 0.7 Å: Al (3.0 Å from the guest), Al (3.1 Å from the guest). An atom of Al (3.4 Å from the guest) lies off the sites, or shares one. An atom of Al (3.6 Å from the guest) lies off the sites, or shares one. An atom of Al (3.6 Å from the guest) lies off the sites, or shares one.", "guest's nearest atoms' distances, Å": {"Ti": [2.87, 2.87, 2.89, 2.89, 2.9, 2.9], "Al": [3.27, 3.28, 3.29, 3.3, 3.45, 3.58, 3.65]}, "guest's Bader charge, e": -1.0, "guest's Bader volume, Å³": 29.7, "quanta of the guest's vibrations, meV": [14, 14, 16], "relaxation volume, Å³": 12.1, "strain energy of the fixed cell, eV": 0.04, "atoms around the guest (x y z from it, Å)": "Ti 0.01 -1.78 2.25; Ti 0.01 -1.78 -2.25; Ti -1.56 0.91 2.25; Ti -1.56 0.91 -2.25; Ti 1.58 0.91 2.25; Ti 1.58 0.91 -2.25; Al -1.56 2.88 0.00; Al 1.59 2.86 0.00; Al -3.29 -0.06 0.00; Al 3.30 -0.04 0.00; Al -0.02 -3.45 0.00"}, "the highest saddle for travel within the (0 0 1) plane, in r²SCAN": {"on a hop in which": "an atom of Al moves 3.45 Å, an atom of Al moves 3.37 Å, the guest moves 3.08 Å, an atom of Al moves 1.69 Å and an atom of Al moves 1.68 Å", "form": "The guest lies 1.45 Å from the nearest site, which is one of Al. Sites with no atom of their own within 0.7 Å: Al (1.5 Å from the guest), Al (1.7 Å from the guest). An atom of Al (2.7 Å from the guest) lies off the sites, or shares one. An atom of Al (2.7 Å from the guest) lies off the sites, or shares one.", "guest's nearest atoms' distances, Å": {"Al": [2.65, 2.69, 2.8, 3.23], "Ti": [2.68, 2.68, 3.01, 3.01, 3.13, 3.13], "C": [3.44, 3.44]}, "guest's Bader charge, e": -1.35, "guest's Bader volume, Å³": 29.3, "quanta of the guest's vibrations, meV": [14, 17, 18], "relaxation volume, Å³": 15.1, "strain energy of the fixed cell, eV": 0.07, "atoms around the guest (x y z from it, Å)": "Al 1.13 -2.40 0.00; Ti 1.06 0.77 2.34; Ti 1.06 0.77 -2.34; Al -1.46 2.26 0.00; Al -2.53 -1.19 0.00; Ti -0.54 -1.94 2.23; Ti -0.54 -1.94 -2.23; Ti -2.07 0.72 2.24; Ti -2.07 0.72 -2.24; Al 2.74 1.71 0.00; C -0.52 -0.16 3.40; C -0.52 -0.16 -3.40"}, "the highest saddle for travel in all three dimensions, in r²SCAN": {"on a hop in which": "an atom of C moves 2.1 Å and the guest moves 1.2 Å", "form": "The guest lies 0.81 Å from the nearest site, which is one of Ti. Sites with no atom of their own within 0.7 Å: Ti (0.8 Å from the guest), C (1.9 Å from the guest), Al (2.5 Å from the guest), Al (3.1 Å from the guest). An atom of Ti (2.5 Å from the guest) lies off the sites, or shares one. An atom of C (3.2 Å from the guest) lies off the sites, or shares one. An atom of Al (3.3 Å from the guest) lies off the sites, or shares one. An atom of Al (4.1 Å from the guest) lies off the sites, or shares one.", "guest's nearest atoms' distances, Å": {"Ti": [2.54, 2.62, 2.71, 3.05, 3.26, 3.28], "Al": [2.69], "C": [2.82, 2.91, 3.25]}, "guest's Bader charge, e": -0.92, "guest's Bader volume, Å³": 27.1, "quanta of the guest's vibrations, meV": [15, 16, 23], "relaxation volume, Å³": 23.0, "strain energy of the fixed cell, eV": 0.16, "atoms around the guest (x y z from it, Å)": "Ti 1.68 -0.20 1.90; Ti -2.58 0.28 -0.39; Al -1.16 1.29 2.05; Ti -0.94 -2.51 -0.36; C 0.68 2.11 -1.73; C 2.28 -0.67 -1.69; Ti -0.86 2.89 -0.49; C -0.88 -0.65 -3.06; Ti -0.86 1.30 -2.87; Ti 2.22 -2.37 -0.43; Al 0.65 -2.60 1.93; Ti 0.82 -1.59 -2.84"}, "path": {"about": "These hops can be repeated without end, with any steps between forms that differ by under 0.35 Å, which are taken to have no barrier and aren't listed. Energies here are r²SCAN's with the quicker settings, which can be 0.1 eV or more off, over form A, which is the lowest. A form with no energy wasn't fully relaxed in DFT, and its shape may be a learned potential's.", "forms": {"A": {"energy, eV": 0.0, "form": "The guest is on a site of Al, 0.02 Å from its centre. Sites with no atom of their own within 0.7 Å: Al (3.0 Å from the guest), Al (3.1 Å from the guest). An atom of Al (3.4 Å from the guest) lies off the sites, or shares one. An atom of Al (3.6 Å from the guest) lies off the sites, or shares one. An atom of Al (3.6 Å from the guest) lies off the sites, or shares one.", "guest's nearest atoms' distances, Å": {"Ti": [2.87, 2.87, 2.89, 2.89, 2.9, 2.9], "Al": [3.27, 3.28, 3.29, 3.3, 3.45, 3.58, 3.65]}}, "B": {"energy, eV": 1.12, "form": "The guest is on a site of Al, 0.34 Å from its centre. Sites with no atom of their own within 0.7 Å: Al (3.4 Å from the guest), Al (3.4 Å from the guest). An atom of Al (2.8 Å from the guest) lies off the sites, or shares one. An atom of Al (3.6 Å from the guest) lies off the sites, or shares one. An atom of Al (3.6 Å from the guest) lies off the sites, or shares one.", "guest's nearest atoms' distances, Å": {"Ti": [2.73, 2.73, 2.98, 2.98, 2.98, 2.98], "Al": [2.79, 3.13, 3.13, 3.36, 3.36]}}}, "hops": [{"from": "A", "to": "B", "top, eV": null, "note": "No saddle was shown to join these forms. The path is a learned potential's or a straight one, which DFT checked only by single points."}, {"from": "B", "to": "A", "top, eV": null, "note": "No saddle was shown to join these forms. The path is a learned potential's or a straight one, which DFT checked only by single points."}, {"from": "A", "to": "A", "in which": "an atom of Al moves 3.45 Å, an atom of Al moves 3.37 Å, the guest moves 3.08 Å, an atom of Al moves 1.69 Å and an atom of Al moves 1.68 Å", "top, eV": 2.09}]}, "notes_on_the_results": {"doubts": ["In the lowest interstitial at least one of the host's atoms has left its own site, which may take a high barrier. The values assume that such an atom stays near, though it may go off altogether and leave the guest with a vacancy.", "At a limiting saddle it's mostly the host's atoms that move, so its prefactor assumes a quantum of 20 meV for them."]}, "run_times": ["a perfect crystal, relaxed in r²SCAN in VASP, 5 runs (1 to 8 atoms): 50 to 968 s each on 32 vCPUs (AMD EPYC).", "a perfect crystal, relaxed in PBEsol in VASP, 4 runs (1 to 8 atoms): 27 to 442 s each on 32 vCPUs (AMD EPYC).", "a perfect crystal, relaxed in RPBE in VASP, 4 runs (1 to 8 atoms): 27 to 431 s each on 32 vCPUs (AMD EPYC, Intel Xeon).", "a perfect crystal, relaxed in r²SCAN+rVV10 in VASP, 4 runs (1 to 8 atoms): 52 to 837 s each on 32 vCPUs (AMD EPYC).", "a reference gas, relaxed in r²SCAN in VASP, with its vibrations, 3 runs (2 atoms): 191 to 381 s each on 16 vCPUs (AMD EPYC, Intel Xeon).", "a reference gas, relaxed in PBEsol in VASP, with its vibrations, 3 runs (2 atoms): 65 to 195 s each on 16 vCPUs (AMD EPYC).", "a reference gas, relaxed in RPBE in VASP, with its vibrations, 3 runs (2 atoms): 65 to 102 s each on 16 vCPUs (AMD EPYC).", "a reference gas, relaxed in r²SCAN+rVV10 in VASP, with its vibrations, 3 runs (2 atoms): 435 to 550 s each on 16 vCPUs (AMD EPYC, Intel Xeon).", "single points in r²SCAN and r²SCAN+rVV10 in VASP, with Bader charges by critic2, and r²SCAN's levels on the fine mesh, 8 runs (128 to 129 atoms): 3,214 to 9,839 s each on 32 vCPUs (AMD EPYC, Intel Xeon).", "a PBEsol single point in VASP, on the coarse mesh, 8 runs (128 to 129 atoms): 888 to 1,423 s each on 16 vCPUs (AMD EPYC, Intel Xeon).", "a RPBE single point in VASP, on the coarse mesh, 8 runs (128 to 129 atoms): 847 to 1,665 s each on 16 vCPUs (AMD EPYC, Intel Xeon).", "a search for forms and paths with the learned potential PET-OMat-S 1.0, which only proposes structures (129 atoms): 1,525 s on 8 vCPUs (Intel Xeon).", "a search for forms and paths with the learned potential PET-MAD-S 1.6, which only proposes structures (129 atoms): 1,895 s on 8 vCPUs (Intel Xeon).", "the choice of the next runs, with any further paths from the learned potential PET-OMat-S 1.0, 25 runs: 3 to 37 s each on 4 vCPUs (AMD EPYC, Intel Xeon).", "a r²SCAN single point in VASP, to screen a proposed structure, 91 runs (129 atoms): 553 to 2,936 s each on 16 vCPUs (AMD EPYC, Intel Xeon).", "a r²SCAN relaxation in VASP, with the guest's force constants, 7 runs (129 atoms): 1,821 to 6,273 s each on 32 vCPUs (AMD EPYC, Intel Xeon).", "a r²SCAN search for a saddle in VASP, with the guest's force constants and a descent to its ends, 17 runs (129 atoms): 757 to 26,695 s each on 32 vCPUs (AMD EPYC, Intel Xeon).", "a r²SCAN search for a saddle in VASP, from an elastic band, with the guest's force constants and a descent to its ends (129 atoms): 4,199 s on 32 vCPUs (Intel Xeon).", "PBEsol single points in VASP, with and without spin, 2 runs (129 atoms): 1,589 to 1,867 s each on 16 vCPUs (Intel Xeon)."]}